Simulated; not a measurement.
{"formula": "FrTa(AsO4)2", "space_group": "C2/m", "property": "band gap", "method": {"name": "HSE06, without phonons or spin–orbit coupling, but for the values that name the coupling", "program": "dft"}, "notes": ["The change that spin–orbit coupling makes to the gap is from HSE06 made self-consistent with it.", "Coordinates of k are in the reciprocal axes of the conventional cell.", "The remaining notes are on the crystal's structure and ground state.", "Nearly all the compounds of Fr from which the hull is built are copies of like elements' compounds, so a missing competing phase is likelier than usual."], "values": {"band_gap_eV": 4.9, "gap_type": "direct", "valence_top_at": "zone-boundary point k = (1, 0, −0.5)", "conduction_bottom_at": "zone-boundary point k = (1, 0, −0.5)", "least_direct_gap_eV": 4.9, "band_gap_with_spin_orbit_eV": 4.83, "least_direct_gap_with_spin_orbit_eV": 4.83}, "structure": {"cell": {"a": 8.839, "b": 5.47, "c": 9.18, "beta": 94.47}, "sites": [["Fr", "2a", 0, 0, 0], ["Ta", "2c", 0, 0, 0.5], ["As", "4i", 0.3643, 0, 0.6882], ["O", "4i", 0.217, 0, 0.5569], ["O", "4i", 0.3188, 0, 0.8564], ["O", "8j", 0.0281, 0.2529, 0.3505]], "relaxed_in": "r²SCAN", "starting_structure": "a guess, made by putting other elements into another crystal's structure, with its cell estimated from like compounds, by learned potentials and a fit to DFT's volumes"}, "ground_state": {"method": "r²SCAN", "program": "dft", "energy_above_hull_meV_per_atom": 0, "band_gap_eV": 3.73, "band_gap_with_spin_orbit_eV": 3.67, "magnetic_order": "none"}, "notes_on_the_results": {"on_the_method": {"known_error": "In our tests on 35 oxides of early transition metals to which it gave over 4 eV, HSE06's gap was always wider than the measured one, mostly an edge of absorption, by 1.0 eV on average."}}, "run_times": {"this_property": ["HSE06 single point with band energies (12 atoms, 30 k-points, bands at 4 k-points): 20 s on 16 vCPUs (Intel Xeon).", "HSE06 single point (12 atoms, 18 k-points): 7 s on 16 vCPUs (AMD EPYC).", "HSE06+SOC single point (12 atoms, 18 k-points): 1.7 min on 32 vCPUs (Intel Xeon).", "Together these used 61 vCPU-minutes."]}}